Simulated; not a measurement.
{"material": "F-43m BN(100) on Immm K₂PtS₂(001)", "family": "junctions of semiconductors and insulators", "design": {"substrate": "K2PtS2", "film": "BN F-43m", "fit": 1}, "method": "One abrupt interface between two stoichiometric slabs in vacuum, at 0 K, with the film strained to the substrate. Indices are on the axes of each space group's standard setting. Each crystal was relaxed beforehand in r²SCAN+rVV10 in VASP. The learned potential PET-MAD ranked its faces and endings, and with D3 chose the arrangement, and but for magnetic metals and some other magnets set the film's thinning and inner displacements and each slab's far face, which DFT holds as they are. r²SCAN+rVV10 in our DFT code (PAW, 480 eV, dipole correction) relaxed up to 6 Å on each side of the interface, and the same atoms of each slab alone, for up to three pairs of endings. The values are those of the pair with the highest work of separation less the cost of its two cuts, which is the potential's less what the bare slabs gain in DFT. Band edges are those of the unstrained bulk crystals in HSE06, plus any spin–orbit shift from r²SCAN in VASP, lined up by the atoms' potentials in each slab's middle, and followed to the interface along any field there.", "check_against_measurements": {"summary": "The valence offsets were compared with published measurements on 103 pairs, whatever face was measured, and the conduction offsets on 40, many of them derived from measured gaps. They were 0.91 and 0.93 eV off (root mean square). Half of the valence offsets were within 0.38 eV, but 19 missed by over 1 eV, and the worst by 3.9 eV. Sorted afterwards, those with a face that is said to be made neutral by a partly filled plane, or with a warning of a field, did no better than predicting no change, and those with a gap of over 6 eV were about 1.2 eV off. The work and the dipole are unchecked. About a fifth of the library was added after this comparison: most of its magnets, ordered alloys and semimetals, every crystal of over 24 atoms, and those with Pr, Nd or a noble gas.", "properties": {"valence offset": {"bar": "missed, with a mean error in a change of 0.92 eV, against a bar of 0.35 and 1.76 for predicting no change", "least_change_taken_as_resolved": "0.95 eV"}, "conduction offset": {"bar": "missed, with a mean error in a change of 0.70 eV, against a bar of 0.35 and 1.42 for predicting no change", "least_change_taken_as_resolved": "0.95 eV"}}}, "known_limit": "Our DFT code often warns that a k-mesh, which is shifted off Γ, lacks the crystal's symmetry. For 107 bulk crystals with that warning, the HSE06 gaps were within 0.1 eV of VASP's. Its effect on the slabs is untested.", "warnings": ["Nothing tests how far the two crystals would react in time, or whether this interface could be grown. Other faces, endings or oxygen contents can give very different values."], "caution": "Some of these results are doubtful; see the notes after them.", "substrate": {"formula": "K2PtS2", "space_group": "Immm", "lattice_lengths_A": [3.61, 7.057, 9.307], "face": "(001)", "cells_in_the_ending": 1, "outer_planes_before_relaxing": "K, PtS₂ at 1.8 Å", "on_the_relaxed_bare_face": "each element's outermost atom lies at a depth of 0.0 Å for K, 1.5 Å for Pt and 1.5 Å for S", "hse06_gap_eV": 2.4, "r2scan_rvv10_gap_without_spin_orbit_coupling_eV": 1.49, "spin_orbit_coupling_included": true, "bare_ionisation_energy_eV": 2.68, "bare_electron_affinity_eV": 0.27}, "film": {"formula": "BN", "space_group": "F-43m", "lattice_lengths_A": [3.611, 3.611, 3.611], "face": "(100)", "cells_in_the_ending": 2, "outer_planes_before_relaxing": "B, N₂ at 0.9 Å, B₂ at 1.8 Å, N₂ at 2.7 Å", "on_the_relaxed_bare_face": "each element's outermost atom lies at a depth of 0.0 Å for B and 0.4 Å for N", "note": "The lattice lengths are the unstrained crystal's, and the bare levels the strained film's.", "hse06_gap_eV": 5.79, "r2scan_rvv10_gap_without_spin_orbit_coupling_eV": 4.96, "spin_orbit_coupling_included": false, "bare_ionisation_energy_eV": 6.15, "bare_electron_affinity_eV": 0.36}, "fit": "4 cells of BN(100) on 1 of K₂PtS₂(001), with [010] along [100], in 25.5 Å² and 89 atoms; the film is strained by +0.0% and −2.3% in the plane and +0.6% along its normal", "values": {"valence_offset_eV": 0.68, "conduction_offset_eV": 4.06, "work_of_separation_J_per_m2": 0.8, "shortest_distance_across_A": 2.17, "interface_dipole_eV": 4.15, "alignment": "staggered (type II), with the lower conduction edge in K₂PtS₂ and the higher valence edge in BN"}, "standard_errors": {}, "definitions": {"valence_offset_eV": "The film's valence edge less the substrate's.", "conduction_offset_eV": "The film's conduction edge less the substrate's.", "work_of_separation_J_per_m2": "The energy to part the interface into two relaxed slabs, with the film still strained.", "shortest_distance_across_A": "The shortest distance between an atom of the substrate and one of the film.", "interface_dipole_eV": "How far joining raises the film's levels against the substrate's, from where a common vacuum level puts them."}, "search": ["the learned potential PET-MAD, with D3's dispersion, relaxed 32 placings of 2 pairs of endings, and has a work of separation of 1.12 J/m² for this one", "K₂PtS₂ ends, before relaxing and in one cell of its face, in K, PtS₂ at 1.8 Å", "BN(100) is made neutral by a partly filled outer plane, and ends, before relaxing and in 2 cells of its face, in B, N₂ at 0.9 Å, B₂ at 1.8 Å, N₂ at 2.7 Å"], "other_endings": ["in the same DFT with BN ending in N, B₂ at 0.9 Å, N₂ at 1.8 Å, B₂ at 2.7 Å, which ranks 0.03 J/m² behind: valence offset −3.80 eV, conduction offset −0.41 eV, dipole +3.74 eV and work of separation 0.69 J/m², with a bare ionisation energy of 10.21 eV for BN and N–K nearest across (its joined cell's furthest atom, of B, moved 0.31 Å; less sure, for a field in a slab, next to no gap in the joined cell and states deep in a bare slab's gap)"], "bonding": "shortest distance across 2.17 Å (B–S, the film's atom first); contacts within 1.17 times their covalent radii and 0.7 Å of both atoms' shortest: B–S 3.9 per nm² at 2.17 Å, N–K 7.9 per nm² at 2.54–2.65 Å, B–K 7.9 per nm² at 3.03–3.07 Å", "structure": {"cell_A": [[3.61, 0.0, 0.0], [0.0, 7.057, 0.0], [0.0, 0.0, 50.4]], "symbols": "K Pt S S K K Pt S S K K Pt S S K K Pt S S K K Pt S S K B N N B B N N B B N N B B N N B B N N B B N N B B N N B B N N B B N N B B N N B B N N B B N N B B N N B B N N B B N N B B N N B", "substrate_atoms": 25, "positions_from_the_learned_potential_A": [[1.81, 3.53, 6.73], [1.8, 0.0, 8.24], [3.61, 1.53, 8.25], [3.61, 5.53, 8.25], [1.8, 3.53, 10.14], [0.0, 0.0, 11.13], [3.61, 3.53, 12.95], [1.81, 5.06, 12.95], [1.81, 1.99, 12.95], [3.61, 0.0, 14.75], [1.81, 3.53, 15.82], [1.81, 0.0, 17.61], [3.61, 1.54, 17.61], [3.61, 5.52, 17.61], [1.81, 3.53, 19.4], [3.61, 0.0, 20.47], [3.61, 3.53, 22.26], [1.81, 5.06, 22.26], [1.81, 1.99, 22.26], [0.0, 7.04, 23.93], [1.82, 3.53, 25.06], [1.83, 7.04, 27.26], [0.04, 1.36, 26.62], [0.04, 5.69, 27.94], [1.95, 3.28, 28.26], [1.99, 3.49, 43.67], [1.09, 0.85, 43.28], [2.9, 2.61, 43.28], [0.19, 7.02, 42.37], [1.99, 1.73, 42.37], [2.9, 0.86, 41.46], [1.08, 2.6, 41.46], [1.99, 3.49, 40.55], [0.19, 1.73, 40.54], [1.09, 0.85, 39.65], [2.9, 2.61, 39.65], [0.19, 7.02, 38.74], [1.99, 1.73, 38.74], [2.9, 0.85, 37.83], [1.09, 2.61, 37.83], [1.99, 3.49, 36.92], [0.19, 1.73, 36.92], [1.09, 0.85, 36.02], [2.9, 2.61, 36.02], [0.19, 3.49, 35.11], [1.99, 1.73, 35.11], [2.9, 0.85, 34.2], [1.09, 2.61, 34.2], [1.99, 3.5, 33.29], [0.19, 1.73, 33.3], [1.1, 0.84, 32.41], [2.89, 2.63, 32.39], [0.17, 3.55, 31.46], [2.0, 1.72, 31.51], [2.88, 0.83, 30.6], [1.08, 2.59, 30.58], [0.21, 1.67, 30.22], [1.99, 7.02, 43.67], [1.09, 4.38, 43.28], [2.9, 6.14, 43.28], [0.19, 3.49, 42.37], [1.99, 5.26, 42.37], [2.9, 4.38, 41.46], [1.08, 6.13, 41.46], [1.99, 7.02, 40.55], [0.19, 5.26, 40.54], [1.09, 4.38, 39.65], [2.9, 6.14, 39.65], [0.19, 3.49, 38.74], [1.99, 5.26, 38.74], [2.9, 4.38, 37.83], [1.09, 6.14, 37.83], [1.99, 7.02, 36.92], [0.19, 5.26, 36.92], [1.09, 4.38, 36.02], [2.9, 6.14, 36.02], [0.19, 7.02, 35.11], [1.99, 5.26, 35.11], [2.9, 4.38, 34.2], [1.09, 6.14, 34.2], [2.0, 7.02, 33.3], [0.19, 5.26, 33.29], [1.1, 4.37, 32.39], [2.89, 6.14, 32.4], [0.21, 6.97, 31.5], [1.99, 5.26, 31.44], [2.93, 4.42, 30.55], [1.07, 6.13, 30.62], [0.14, 5.37, 29.88]], "relaxed_positions_A": [[1.81, 3.53, 6.73], [1.8, 0.0, 8.24], [3.61, 1.53, 8.25], [3.61, 5.53, 8.25], [1.8, 3.53, 10.14], [0.0, 0.0, 11.13], [3.61, 3.53, 12.95], [1.81, 5.06, 12.95], [1.81, 1.99, 12.95], [3.61, 0.0, 14.75], [1.81, 3.53, 15.82], [1.81, 0.0, 17.61], [3.61, 1.54, 17.61], [3.61, 5.52, 17.61], [1.81, 3.53, 19.4], [3.61, 0.0, 20.47], [3.61, 3.53, 22.26], [1.81, 5.06, 22.26], [1.81, 1.99, 22.26], [-0.0, 7.0, 24.03], [1.86, 3.53, 25.13], [1.91, 7.01, 27.16], [0.12, 1.39, 26.61], [0.12, 5.63, 27.77], [2.03, 3.25, 28.32], [1.97, 3.52, 43.68], [1.06, 0.87, 43.29], [2.87, 2.64, 43.29], [0.16, 7.05, 42.38], [1.97, 1.75, 42.37], [2.88, 0.88, 41.46], [1.06, 2.63, 41.46], [1.97, 3.52, 40.55], [0.16, 1.75, 40.55], [1.07, 0.87, 39.66], [2.87, 2.64, 39.66], [0.16, 7.05, 38.75], [1.97, 1.75, 38.75], [2.87, 0.87, 37.84], [1.07, 2.64, 37.84], [1.97, 3.52, 36.93], [0.16, 1.75, 36.93], [1.07, 0.87, 36.02], [2.87, 2.64, 36.02], [0.16, 3.52, 35.12], [1.97, 1.75, 35.12], [2.87, 0.87, 34.21], [1.07, 2.64, 34.21], [1.96, 3.52, 33.3], [0.16, 1.76, 33.3], [1.07, 0.86, 32.41], [2.86, 2.65, 32.39], [0.15, 3.56, 31.46], [1.97, 1.75, 31.51], [2.86, 0.86, 30.59], [1.06, 2.62, 30.57], [0.19, 1.68, 30.21], [1.97, 7.05, 43.68], [1.06, 4.4, 43.29], [2.87, 6.16, 43.29], [0.16, 3.52, 42.38], [1.97, 5.28, 42.37], [2.88, 4.41, 41.46], [1.06, 6.16, 41.46], [1.97, 7.05, 40.55], [0.16, 5.28, 40.55], [1.07, 4.4, 39.66], [2.87, 6.16, 39.66], [0.16, 3.52, 38.75], [1.97, 5.28, 38.75], [2.87, 4.4, 37.84], [1.07, 6.16, 37.84], [1.97, 7.05, 36.93], [0.16, 5.28, 36.93], [1.07, 4.4, 36.02], [2.87, 6.16, 36.02], [0.16, 7.05, 35.12], [1.97, 5.28, 35.12], [2.87, 4.4, 34.21], [1.07, 6.16, 34.21], [1.97, 7.04, 33.31], [0.16, 5.28, 33.3], [1.07, 4.39, 32.38], [2.86, 6.16, 32.4], [0.18, 7.01, 31.5], [1.96, 5.29, 31.45], [2.91, 4.44, 30.52], [1.05, 6.16, 30.59], [0.14, 5.38, 29.92]], "largest_force_eV_per_A": 0.04}, "notes_on_the_results": {"warnings": ["BN's bare levels, and so the dipole, are those of its partly filled plane, and may be far from a real surface's. So may the line-up, where the crystals hardly bond."]}, "run_times": ["structure search with the learned potential PET-MAD and D3 (89 atoms): 362 s on 16 vCPUs (AMD EPYC).", "r²SCAN+rVV10 potentials and edges of a bulk crystal in our DFT code, 2 runs (2 to 5 atoms): 5 to 10 s each on 16 vCPUs (AMD EPYC, Intel Xeon).", "HSE06 band edges of a bulk crystal in our DFT code, 2 runs (2 to 5 atoms): 6 to 16 s each on 16 vCPUs (AMD EPYC, Intel Xeon).", "r²SCAN+rVV10 relaxation of a slab in our DFT code, 5 runs (25 to 89 atoms): 16 to 220 s each on 16 vCPUs (AMD EPYC, Intel Xeon).", "r²SCAN+rVV10 single point of a slab in our DFT code, 5 runs (25 to 89 atoms): 16 to 106 s each on 16 vCPUs (AMD EPYC, Intel Xeon)."]}